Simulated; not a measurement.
{"formula": "PdSb2F12", "space_group": "P-1", "property": "effective masses", "method": {"name": "r²SCAN+rVV10 without spin–orbit coupling or phonons, as the bare bands' conductivity masses, averaged over each edge's carriers at 300 K", "program": "The DFT code and BoltzTraP2 26.3.1"}, "notes": ["A carrier's mass is the harmonic mean over directions.", "The distance to the next band is the least at one k-point, among the states within 0.1 eV of the edge.", "Values are capped at 50 mₑ. A heavier mass is only rough, and the interpolation's noise can make it far too light.", "Coordinates of k are in the reciprocal axes of the conventional cell."], "caution": "Some of these results are doubtful; see the notes after them.", "structure": {"cell": {"a": 5.03, "b": 5.218, "c": 8.489, "alpha": 77.72, "beta": 87.86, "gamma": 70.39}, "sites": [["Pd", "1a", 0, 0, 0], ["Sb", "2i", 0.2307, 0.5333, 0.7255], ["F", "2i", 0.1476, 0.249, 0.2703], ["F", "2i", 0.1584, 0.2784, 0.6251], ["F", "2i", 0.1769, 0.295, 0.9353], ["F", "2i", 0.2924, 0.7576, 0.8764], ["F", "2i", 0.3139, 0.7619, 0.5463], ["F", "2i", 0.3881, 0.6767, 0.2255]], "relaxed_in": "r²SCAN+rVV10", "starting_structure": "a guess, made by putting other elements into another crystal's structure, and relaxing or resizing it with learned potentials"}, "values": {"electron_mass_mₑ": 6.7, "electron_masses_by_direction_mₑ": {"along b": 2.4, "at 18° from the normal to the bc plane": 49, "at 16° from the normal to the ab plane": "over 50"}, "electron_density_of_states_mass_mₑ": 12, "effective_density_of_conduction_states_at_300_K_per_cm3": 1e+21, "conduction_bottom_at": "near k = (0.3, 0.5, −0.17)", "distance_to_the_next_conduction_band_eV": 2.42, "hole_mass_mₑ": 21, "hole_masses_by_direction_mₑ": {"at 6° from [1−10]": 8.0, "at 5° from [110]": "over 50", "at 3° from the normal to the ab plane": "over 50"}, "hole_density_of_states_mass_mₑ": 21, "effective_density_of_valence_states_at_300_K_per_cm3": 2.3e+21, "valence_top_at": "zone-boundary point k = (0, 0, 0.5)", "distance_to_the_next_valence_band_eV": 0.72}, "ground_state": {"method": "r²SCAN+rVV10", "program": "dft", "energy_above_hull_meV_per_atom": 49, "magnetic_order": "none"}, "notes_on_the_results": {"notes": ["Electrons, whose edge lies at a point near k = (0.3, 0.5, −0.17): 2.39 mₑ along b, 49.0 at 18° from the normal to the bc plane and 170 at 16° from the normal to the ab plane, with a harmonic mean of 6.74. Their density-of-states mass, with all bands and valleys, is 11.7 mₑ. At the edge's own wavevector, the next band lies 3.15 eV higher. Among the states within 0.1 eV of the edge, that vertical distance falls to about 2.42 eV.", "Holes, whose edge lies at the zone-boundary point k = (0, 0, 0.5): 8.04 mₑ at 6° from [1−10], 59 at 5° from [110] and 360 at 3° from the normal to the ab plane, with a harmonic mean of 20.8. Their density-of-states mass, with all bands and valleys, is 20.5 mₑ. At the edge's own wavevector, the next band lies 0.81 eV lower. Among the states within 0.1 eV of the edge, that vertical distance falls to about 0.72 eV.", "The gap of these bands, 0.88 eV, is well under HSE06's with spin–orbit coupling, 2.87, so their edges may be other states than the real ones, or have other shapes.", "The remaining notes are on the crystal's structure and ground state.", "The crystal lies 49 meV per atom above another structure of this formula, one from our own calculations in space group R-3.", "In our tests on compounds of Rh, Ir, Pd, Pt or Au with oxygen or a halogen, so narrow a gap in r²SCAN+rVV10 was typically 45 to 65% narrower than HSE06's, which may itself be too wide."], "on_the_method": {"known_error": "We have no test on bands as narrow as its electrons' and holes', whose masses depend strongly on the functional, and whose real carriers often hop as small polarons."}}, "run_times": {"this_property": ["r²SCAN+rVV10 single point with band energies, 5 runs (15 atoms, 120 k-points): from 8 s (bands at 1 k-point) to 23 s (bands at 320 k-points) on 16 vCPUs (AMD EPYC), summing to 81 s.", "BoltzTraP2, band interpolation and Boltzmann transport (15 atoms, 2 bands, 391 irreducible k-points): 4 s on 4 vCPUs (AMD EPYC).", "Together these used 22 vCPU-minutes."]}}